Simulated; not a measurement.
{"property": "local vibrational modes of a defect", "host": "α-Al₂O₃", "formula": "Al2O3", "defect": "Si on a site of Al paired with an interstitial O", "symbol": "Si_Al–O_i", "charge": "-3", "space_group_of_the_host": "R-3c", "series": ["Local modes of an interstitial O paired with another defect, in α-Al₂O₃", "Local modes of Si_Al–O_i in α-Al₂O₃, by charge", "Local modes of Si_Al–O_i(-3) across hosts"], "method": "Every value is calculated by DFT, and not measured, in the plane-wave PAW program VASP 6.6.1, and is in the meta-GGA r²SCAN unless it's under another method's name. The cell has 190 sites, on the lattice of r²SCAN in our DFT code, with one mean-value k-point, a cutoff of 500 eV and the PAW files Al, O_GW_new and Si. Its charge has a uniform background, and its forces no correction for that. Each run began with a rough one in PBEsol, from neutral atoms, whose mismatch in charge can set off a BRMIX warning there. The form and spin that it starts from were the lowest at this charge in HSE06, in a search of many sites, shapes and spins in our DFT code, on an earlier build, in which this charge is stable for some Fermi levels. That leaves out states whose carrier spreads into the host's bands. Such a search misses a lower form in about 4% of cases. r²SCAN relaxed that start, and moved each light atom (Si#2 and O#1) by ±0.02 Å along three axes. The other force constants began as the perfect supercell's in r²SCAN, with guessed springs for new bonds. Those that a local mode needs were then calculated, by further moves along it, until at least 95% of it lay along calculated moves. That analysis is by our own code. To compare methods, the GGAs PBEsol and RPBE were each set to relax the defect in that cell, and to move it there along the highest of those modes, up to three (only the highest of a degenerate set), allowing for a small change in their shape. All keep that one lattice. Each method's own would change its values. There is no dispersion term, spin–orbit coupling, temperature or zero-point expansion of the lattice.", "lab_check": "For modes of heavier atoms, r²SCAN passed a check against 45 measured lines in semiconductors, with none in an oxide. It found no mode for one. Its harmonic values of the rest were 2.0% off on average and 9% at worst, and its changes between defects in one host were 8% off, with the right sign in 269 of the 270 that were over 3%. HSE06 was about 2% off, and PBEsol and RPBE 3 to 4% too low. Over both H and heavier atoms, 45 isotope shifts were 4.6% off. Most of the measured lines were read in abstracts, reviews and tables, and no mode in a gap of the host's bands was among them.", "known_error": "Most defects' modes in such crystals differ by under 3% between this cell and a smaller one. But among those for which the smaller was given up, as here, they differed by up to 15%, and no cell larger than this one was tried. Harder PAW files at 950 eV changed 115 defects' modes by 0.5% on average and 7% at most. Moving every atom changed three defects' by at most 0.2%. A mode near a band's edge can count as local in one cell and not in another, and one can be missed if it's weakly localised, above all in a gap, or if it lies mostly on a displaced neighbour. Under 1,000 cm⁻¹ HSE06's values, which come from its forces, are now and then rough. ", "definitions": "A local mode here lies outside the perfect crystal's phonon bands (over 1% above their top, or in a gap and 2.5% clear of them), and has at least 30% of its kinetic energy on the light atoms and their neighbours. The defect's other atoms may have modes of their own, which are given apart, and only where they were calculated and lie over 2% above the bands. The point group is that of the atoms within about 3 Å of the defect, to 0.05 Å. Modes that it makes degenerate are given as one, at their mean, since the cell's shape and its k-points can split them, and can lower the point group too. Wavenumbers are harmonic unless they're called anharmonic, and are for each element's commonest isotope. Whether a mode shows in infrared absorption or Raman scattering isn't calculated. A light atom's force constants and own wavenumbers are with every other atom held, along its three principal axes, and aren't lines of a spectrum. Its quartiles are those of the wavenumbers among which its kinetic energy along that axis is shared once all atoms move. Inside the host's bands these are rough, since they rest mostly on the perfect crystal's force constants, and are no sharp lines. A small v is a vacancy.", "notes": ["A smaller cell, of 80 sites, was tried first and given up. A light atom's bond came out 2.2% off the search's.", "In a cell of 80 sites with one k-point its structure, its electrons or its highest mode changed, so the methods aren't compared there, and HSE06 wasn't run.", "Its values may then still depend on the cell's size and the k-points."], "structure_in_r²SCAN": {"shape": "One O lies between the sites, with 4 Al at 1.77 to 2.03 Å and 3 O at 2.15 to 2.31 Å. One Si lies between the sites, with 4 O at 1.72 to 1.90 Å. One O lies between the sites, with 1 Si at 1.78 Å, 3 Al at 1.81 to 1.90 Å and 3 O at 2.15 to 2.26 Å. A 4-fold site of O is empty, 1.17 Å from the O, 2.86 Å from the Si and 1.10 Å from the O. A 6-fold site of Al is empty, 4.30 Å from the O, 1.17 Å from the Si and 2.16 Å from the O. The two empty sites are 3.22 Å apart. Of the host's other atoms, these have drawn apart: O–Al from 1.97 to 2.72 Å.", "point_group": "C1", "atoms_Å": {"O#1": "0.000 0.000 0.000", "Si#2": "-1.983 -3.149 -0.483", "O#3": "-3.234 -2.167 -1.139", "Al#4": "0.413 0.782 -1.531", "O#5": "-0.334 -3.727 -0.764", "O#6": "-1.135 -1.620 -0.839", "O#7": "-2.913 -4.780 -0.762", "Al#8": "0.425 -1.848 0.154", "Al#9": "-1.852 -0.556 0.568", "Al#10": "0.367 0.596 1.908", "O#11": "-1.308 -2.128 -3.195"}, "largest_force_left_eV/Å": 0.005}, "electrons_in_r²SCAN": {"net_spin_μB": 0, "least_gap_within_one_spin_at_the_k_point_eV": 3.64, "energies_of_other_net_spins_above_it_unrelaxed_eV": {"2 μB": 3.97}}, "top_of_the_host's_phonon_bands_in_r²SCAN": "877 cm⁻¹, from the force constants of a perfect cell of 190 sites. Those lack the long-range field of the longest longitudinal optical waves, which may lie higher, or in a gap. Without that field a gap among the optical bands can also close, and a mode in it then isn't listed.", "local_modes": [{"r²SCAN_wavenumber_cm⁻¹": 957, "degeneracy": 1, "lies": "9% above the host's phonon bands", "motion": "It's mostly a motion of other atoms, with under a tenth of its kinetic energy on Si#2 and O#1.", "shares_of_its_kinetic_energy": {"O#6": 0.51, "O#3": 0.2, "O#1": 0.08, "O#11": 0.08}, "moves_for_a_longest_of_1": {"O#1": "0.18 0.36 -0.02", "O#3": "0.61 0.07 -0.15", "Al#4": "0.00 -0.04 0.07", "O#6": "-0.77 -0.30 -0.57", "Al#8": "0.09 -0.02 0.06", "Al#9": "0.02 0.01 0.05", "O#11": "-0.21 0.18 0.29"}, "changes_of_bonds_with_those_moves": {"Si#2–O#3": -0.36, "Si#2–O#6": -0.55, "O#1–Al#4": -0.29, "O#1–Al#8": 0.35, "O#1–Al#9": 0.26, "O#1–Al#10": -0.14, "O#1–O#6": 1.21}, "isotopes_in_r²SCAN": [{"change": "¹⁸O in place of ¹⁶O at O#1", "wavenumber_cm⁻¹": 953, "shift_cm⁻¹": -3.7}, {"change": "¹⁸O in place of ¹⁶O at O#6", "wavenumber_cm⁻¹": 931, "shift_cm⁻¹": -25.2}], "by_method_cm⁻¹": {"r²SCAN": 957, "PBEsol": 928, "RPBE": 938}, "methods'_range_as_%_of_their_mean": 3.0}], "modes_above_the_bands_on_the_defect's_other_atoms": [{"r²SCAN_wavenumber_cm⁻¹": 912, "atom_with_the_largest_share": "O (42%), 2.3 Å from the nearest light atom, with Al at 1.81 Å, Al at 1.83 Å, Al at 1.84 Å and Al at 1.95 Å"}], "light_atoms_in_r²SCAN": [{"atom": "Si#2", "neighbours_Å": {"O#3": 1.72, "O#5": 1.77, "O#6": 1.785, "O#7": 1.898}, "principal_axes": [{"axis": "-0.81 0.47 -0.36", "force_constant_eV/Å²": 33.2, "own_wavenumber_cm⁻¹": 568, "quartiles_cm⁻¹": [310, 520, 760]}, {"axis": "0.46 0.11 -0.88", "force_constant_eV/Å²": 27.5, "own_wavenumber_cm⁻¹": 517, "quartiles_cm⁻¹": [270, 490, 650]}, {"axis": "0.38 0.88 0.30", "force_constant_eV/Å²": 23.2, "own_wavenumber_cm⁻¹": 475, "quartiles_cm⁻¹": [320, 440, 550]}]}, {"atom": "O#1", "neighbours_Å": {"Al#4": 1.768, "Al#8": 1.902, "Al#9": 2.015, "Al#10": 2.033, "O#6": 2.149}, "principal_axes": [{"axis": "-0.31 -0.75 0.59", "force_constant_eV/Å²": 30.5, "own_wavenumber_cm⁻¹": 720, "quartiles_cm⁻¹": [520, 780, 850]}, {"axis": "0.20 0.55 0.81", "force_constant_eV/Å²": 21.5, "own_wavenumber_cm⁻¹": 604, "quartiles_cm⁻¹": [380, 500, 790]}, {"axis": "0.93 -0.37 0.02", "force_constant_eV/Å²": 17.3, "own_wavenumber_cm⁻¹": 542, "quartiles_cm⁻¹": [350, 470, 690]}]}], "bonds_by_method_Å": {"mean from Si#2 to O#3, O#5 and O#6": {"r²SCAN": 1.758, "PBEsol": 1.771, "RPBE": 1.771}, "O#1–Al#4": {"r²SCAN": 1.768, "PBEsol": 1.773, "RPBE": 1.771}}, "host_crystal": {"primitive_cell_Å": ["-4.7596 0.0000 0.0000", "2.3798 -4.1219 0.0000", "-2.3798 1.3740 4.3321"], "supercell_matrices": {"190 sites": [[-2, -3, -1], [0, 2, -1], [3, 0, -1]]}}, "run_times": ["r²SCAN relaxation, force constants and local modes, in VASP, in the small cell (81 atoms): 3,001 s on 16 vCPUs (AMD EPYC).", "r²SCAN relaxation, force constants and local modes, in VASP, in the main cell (191 atoms): 7,145 s on 32 vCPUs (Intel Xeon).", "r²SCAN relaxation and displacements, in VASP, in the small cell (81 atoms): 1,187 s on 16 vCPUs (AMD EPYC).", "PBEsol relaxation and displacements, in VASP, in the main cell (191 atoms): 1,669 s on 16 vCPUs (AMD EPYC).", "RPBE relaxation and displacements, in VASP, in the main cell (191 atoms): 1,427 s on 16 vCPUs (Intel Xeon).", "r²SCAN single point at another spin, in VASP, in the main cell (191 atoms): 500 s on 32 vCPUs (AMD EPYC)."]}